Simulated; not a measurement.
{"formula": "SrAg4P2", "space_group": "R-3m", "property": "plasma frequency and Fermi velocity", "method": {"name": "r²SCAN", "program": "The DFT code and BoltzTraP2 26.3.1", "known_error": "In our tests on 28 metals, its plasma frequencies missed the measured ones by 13% in the median and were mostly too high, most of all in the magnets Fe and FeSn, at 1.7 and 2.6 times the measured."}, "notes": ["BoltzTraP2 interpolated the bands from 1248 irreducible k-points. The sums over the Fermi surface are at 300 K, without spin–orbit coupling. The plasma frequency is Drude's, unscreened. All electrons are taken to have one mean free path λ, which isn't calculated. Correlations that make electrons heavier are left out."], "caution": "Some of these results are doubtful; see the notes after them.", "values": {"plasma_frequency_eV": 1.17, "rms_fermi_velocity_1e5_m_per_s": 3.83, "resistivity_times_mean_free_path_1e-16_ohm_m2": 146, "lowest_plasma_frequency_eV": 1.11, "highest_plasma_frequency_eV": 1.21, "resistivity_times_mean_free_path_along_best_axis_1e-16_ohm_m2": 131, "resistivity_times_mean_free_path_along_worst_axis_1e-16_ohm_m2": 188}, "structure": {"cell": {"a": 4.473, "c": 24.073}, "sites": [["Sr", "3a", 0, 0, 0], ["Ag", "6c", 0, 0, 0.1463], ["Ag", "6c", 0, 0, 0.4273], ["P", "6c", 0, 0, 0.2547]], "relaxed_in": "r²SCAN", "starting_structure": "a guess, made by putting other elements into another crystal's structure, and relaxing or resizing it with learned potentials"}, "ground_state": {"method": "r²SCAN", "program": "dft", "energy_above_hull_meV_per_atom": 76, "magnetic_order": "none"}, "notes_on_the_results": {"notes": ["The plasma frequency is 1.21 eV in the ab plane and 1.11 along c, with a root mean square of 1.17. On their own k-mesh, these sums have 0.071 states per eV and atom at the Fermi level.", "The resistivity times λ is 131 × 10⁻¹⁶ Ω m² in the ab plane and 188 along c, with a harmonic mean of 146.", "In this method it has few carriers, whose number rests on a slight overlap of the bands, so these figures are only rough."]}, "run_times": {"this_property": ["r²SCAN single point with band energies, 2 runs (7 atoms, 392 k-points): 25 s (bands at 66 k-points) and 41 s (bands at 169 k-points) on 4 vCPUs (Intel Xeon).", "r²SCAN single point with band energies, 5 runs (7 atoms, 392 k-points): from 5 s (bands at 438 k-points) to 25 s (bands at 1,248 k-points) on 16 vCPUs, summing to 69 s.", "BoltzTraP2, band interpolation and Boltzmann transport, 4 runs (7 atoms, 5 bands): from 4 s (66 irreducible k-points) to 10 s (1,248 irreducible k-points) on 4 vCPUs (AMD EPYC), summing to 24 s.", "Together these used 24 vCPU-minutes."]}}